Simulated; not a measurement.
{"reaction": "HfCl4 + Si2H6 → Hf(SiH3)Cl3 + SiH3Cl", "what": "Silylation in the gas: Cl on Hf changes places with SiH3 on the Si of Si2H6.", "about": "One reaction of two uncharged molecules in the gas. The first is a precursor for atomic layer or chemical vapour deposition, a fragment of one or the product of its earlier exchanges, and the other a co-reactant, etchant, by-product or radical that it may meet. Such reactions run where doses overlap, and are only analogues of those on a surface. The reaction was listed by rule, so the same pair may react faster in another way, and its molecules may never have been made. Each is taken as a monomer, though some, such as BH3 and many of Al's, dimerise. Formulas show which atoms are joined, and no multiple bonds.", "method": {"program": "PySCF 2.15.1, in Gaussian basis sets with density fitting. Elements beyond Kr have scalar-relativistic core potentials, and lighter ones no relativity.", "search": "The learned potential OrbMol-v2 searched each molecule's shapes, conformers and spins. It sought the path from random guesses with the bonds half made, and by drawing the free molecules together, and followed each saddle down on both sides. Isomers of one complex are taken to interconvert freely.", "structures": "The lowest few forms of each molecule and the lowest path's saddles were relaxed in ωB97X-D3(BJ), in def2-TZVP with def2-SVP on C and H. So were that path's intermediates, and the reactants' complex and the deepest one where the potential binds them by over 34 kJ/mol, in one whole spin. That functional also gave the harmonic vibrations (by finite differences), the dipoles, the Mayer bond orders and the Hirshfeld charges, whose free atoms are spherical, spin-restricted Hartree–Fock ones.", "energies": "Single points on those structures in def2-TZVPD, with no counterpoise correction. ωB97M-V is the main method, and each molecule has the spin that is lowest in it. Open shells are unrestricted, and so is a singlet saddle, pair's complex or molecule with a partly filled d shell, where ωB97X-D3(BJ) finds that lower. Those states were tested for stability only in that functional, from which the others start. The d⁰ molecules of Cr, Ru and Os were tested too, unless a doubt says otherwise, but are taken as open shells only where all four functionals prefer that by 8 kJ/mol or more, since exact exchange favours it. Other singlet molecules are restricted and untested. r²SCAN has no exact exchange, and usually puts barriers too low. Spin–orbit coupling is left out, but for the levels of free O, OH and halogen atoms, which are from separate first-order PBE0 runs in our DFT code.", "CCSD(T)": "On restricted Hartree–Fock orbitals with a frozen core, in def2-TZVPP, plus MP2's change on going to def2-QZVPP. It isn't extrapolated to a complete basis. Transition metals' outer s and p shells, and the d shells of Ga to Br and In to I, are correlated in these valence bases with no counterpoise correction, which overbinds their saddles and complexes (by up to 26 kJ/mol, or 39%, in a few tests in MP2).", "thermal_terms": "Ideal gases at 1 bar, of rigid rotors with unscaled harmonic vibrations, each in one conformer. The entropy of modes under about 100 cm⁻¹ is damped by Grimme's formula. All the methods share these terms.", "rates": "Transition-state theory from the free reactants over each saddle, with Eckart's tunnelling. That is in series with their meeting, as hard spheres 5 Å across, and with the products' parting, by detailed balance with such a meeting (or for a single product, with its falling apart at kT/h). They're forward rates, in the limit of high pressure, with any complex in a steady state. An error of 10 kJ/mol changes one eightfold at 300 °C. The shared entropies' error can be tenfold too, and isn't in the spread."}, "known_errors": ["Against measurements on small molecules, ωB97M-V missed three of our five marks. Its reaction enthalpies are off by 7 kJ/mol on average (8%) in 27 cases with no transition metal, which passed, and by 20 (24%) in 14 with one, which missed. Its 16 rates of abstraction are off threefold on average, which passed. Its 12 other rates are off twentyfold, and their changes between like cases by 106%, which missed. The worst are its only two of transition metals: Ti(NMe2)4 with NH3 is ten million times too slow, for no known reason, and Fe(CO)4 with H2, which changes spin, 20,000 times too fast. Its 20 activation energies are off by 7 kJ/mol (42%), which missed. In that order CCSD(T), which lacks that Ti case, is off by 6%, 16%, elevenfold, eightfold and 21%. Four more cases have no calculated rate. Nearly all the rates are of silanes and germanes, and none is of Mo, W, Ru, Rh or Ir, nor of an exchange between centres, a silylation, an addition to an oxo or a transfer of O.", "In 47 random cases with a rate, most of them small, a separate search from other random starts gave one over ten times higher in 1 (2%), by 300,000 times, and over ten times lower in 2.", "DFT refines only the potential's lowest saddle for a stage, unless that fails. "], "molecules": {"HfCl4": {"spin": "singlet", "reacting_bonds": ["Hf–Cl 2.31 Å, order 1.17"], "charges_e": ["Hf +0.66"], "dipole_D": 0.0, "symmetry_number": 12}, "Si2H6": {"spin": "singlet", "reacting_bonds": ["Si–Si 2.33 Å, order 0.95"], "charges_e": ["Si +0.20"], "dipole_D": 0.0, "symmetry_number": 6}, "Hf(SiH3)Cl3": {"spin": "singlet", "reacting_bonds": ["Hf–Si 2.69 Å, order 0.97"], "charges_e": ["Hf +0.60"], "dipole_D": 0.53, "symmetry_number": 3}, "SiH3Cl": {"spin": "singlet", "reacting_bonds": ["Si–Cl 2.05 Å, order 1.13"], "charges_e": ["Si +0.34"], "dipole_D": 1.34, "symmetry_number": 3}}, "reaction_enthalpy_at_298_K_kJ_mol": {"ωB97M-V": 108.9, "PW6B95-D3(BJ)": 111.4, "PBE0-D3(BJ)": 112.8, "r²SCAN-D4": 117.8, "CCSD(T)": 113.3, "range": "8.9 kJ/mol, 8% of their mean size", "signs": "agree"}, "of_which_zero_point_kJ_mol": 0.1, "reaction_entropy_at_298_K_J_mol_K": 18.7, "ωB97M-V_reaction_free_energy_at_1_bar_kJ_mol": {"100 °C": 102.4, "200 °C": 101.3, "300 °C": 100.3, "400 °C": 99.4}, "paths": [{"whole_spin": "singlet", "tries": 216, "path": "The lowest found. A lower one may exist.", "stages": [{"saddle_between": "the reactants' complex and the products' complex, by descents in DFT", "imaginary_mode_cm-1": "213i", "enthalpy_over_the_free_reactants_at_298_K_kJ_mol": {"ωB97M-V": 151.2, "PW6B95-D3(BJ)": 134.6, "PBE0-D3(BJ)": 138.7, "r²SCAN-D4": 149.4, "CCSD(T)": 158.3, "range": "23.7 kJ/mol, 16% of their mean size", "signs": "agree"}, "of_which_zero_point_kJ_mol": 6.7, "entropy_at_298_K_J_mol_K": -164.3, "parting": ["Hf–Cl 2.62 Å, order 0.45", "Si–Si 2.65 Å, order 0.51"], "forming": ["Hf–Si 2.76 Å, order 0.55", "Si–Cl 2.20 Å, order 0.82"], "other_bonds_between_the_two": ["Hf–Si 2.83 Å, order 0.33", "Hf–H 2.24 Å, order 0.18"], "charge_on_the_first_reactants_atoms_e": -0.06, "structure_Å": "Hf 0.00 0.00 0.00; Cl 1.24 0.54 1.90; Cl -1.94 -1.12 0.66; Cl 1.26 -1.70 -1.02; Cl 1.16 1.80 -1.50; Si -0.75 1.23 -2.43; H -1.98 2.02 -2.72; H -0.89 -0.23 -2.05; H -0.10 1.11 -3.77; Si -1.80 2.08 -0.16; H -1.40 1.92 1.28; H -3.25 1.80 -0.30; H -1.50 3.49 -0.53"}]}], "rates": {"°C": [100, 200, 300, 400], "log10_rate_constant_cm3_per_molecule_and_s": {"ωB97M-V": [-36.2, -31.5, -28.5, -26.3], "PW6B95-D3(BJ)": [-33.8, -29.7, -27.0, -25.0], "PBE0-D3(BJ)": [-34.4, -30.1, -27.3, -25.3], "r²SCAN-D4": [-35.9, -31.3, -28.3, -26.2], "CCSD(T)": [-37.2, -32.3, -29.1, -26.8], "range": [3.4, 2.6, 2.1, 1.8]}, "ωB97M-V_log10_chance_per_collision": [-26.7, -22.1, -19.1, -16.9], "ωB97M-V_limited_at_300_°C_by": "a saddle", "ωB97M-V_tunnelling_factor_at_the_highest_saddle": [1.0, 1.0, 1.0, 1.0]}, "run_times": ["search over shapes, conformers and spins, with the learned potential OrbMol-v2, 4 runs (5 to 8 atoms): 12 to 19 s each on 4 vCPUs (AMD EPYC, Intel Xeon).", "ωB97X-D3(BJ) relaxations and vibrations, and single points in four functionals, in PySCF, 2 runs (5 to 8 atoms): 181 to 225 s each on 8 vCPUs (AMD EPYC).", "ωB97X-D3(BJ) relaxations and vibrations, and single points in four functionals, in PySCF, 2 runs (5 to 8 atoms): 37 to 60 s each on 4 vCPUs (AMD EPYC).", "search for a reaction's path, with the learned potential OrbMol-v2, 2 runs (13 atoms): 410 to 843 s each on 16 vCPUs (AMD EPYC).", "ωB97X-D3(BJ) saddle search and vibrations, and single points in four functionals, in PySCF (13 atoms): 3,008 s on 8 vCPUs (AMD EPYC).", "CCSD(T) in a triple-zeta basis, and MP2 in that and a quadruple-zeta one, in PySCF (13 atoms): 2,571 s on 16 vCPUs (AMD EPYC).", "CCSD(T) in a triple-zeta basis, and MP2 in that and a quadruple-zeta one, in PySCF, 2 runs (5 to 8 atoms): 256 to 501 s each on 8 vCPUs (AMD EPYC).", "CCSD(T) in a triple-zeta basis, and MP2 in that and a quadruple-zeta one, in PySCF, 2 runs (5 to 8 atoms): 24 to 59 s each on 4 vCPUs (AMD EPYC)."]}